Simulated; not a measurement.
{"material": "R3m MoS₂(0001) on R-3m MgCN₂(01-12)", "family": "junctions of semiconductors and insulators", "design": {"substrate": "MgCN2", "film": "MoS2 R3m", "fit": 1}, "method": "One abrupt interface between two stoichiometric slabs in vacuum, at 0 K, with the film strained to the substrate. Indices are on the axes of each space group's standard setting. Each crystal was relaxed beforehand in r²SCAN+rVV10 in VASP. The learned potential PET-MAD ranked its faces and endings, and with D3 chose the arrangement, and but for magnetic metals and some other magnets set the film's thinning and inner displacements and each slab's far face, which DFT holds as they are. r²SCAN+rVV10 in our DFT code (PAW, 480 eV, dipole correction) relaxed up to 6 Å on each side of the interface, and the same atoms of each slab alone, for up to three pairs of endings. The values are those of the pair with the highest work of separation less the cost of its two cuts, which is the potential's less what the bare slabs gain in DFT. Band edges are those of the unstrained bulk crystals in HSE06, plus any spin–orbit shift from r²SCAN in VASP, lined up by the atoms' potentials in each slab's middle, and followed to the interface along any field there.", "check_against_measurements": {"summary": "The valence offsets were compared with published measurements on 103 pairs, whatever face was measured, and the conduction offsets on 40, many of them derived from measured gaps. They were 0.91 and 0.93 eV off (root mean square). Half of the valence offsets were within 0.38 eV, but 19 missed by over 1 eV, and the worst by 3.9 eV. Sorted afterwards, those with a face that is said to be made neutral by a partly filled plane, or with a warning of a field, did no better than predicting no change, and those with a gap of over 6 eV were about 1.2 eV off. The work and the dipole are unchecked. About a fifth of the library was added after this comparison: most of its magnets, ordered alloys and semimetals, every crystal of over 24 atoms, and those with Pr, Nd or a noble gas.", "properties": {"valence offset": {"bar": "missed, with a mean error in a change of 0.92 eV, against a bar of 0.35 and 1.76 for predicting no change", "least_change_taken_as_resolved": "0.95 eV"}, "conduction offset": {"bar": "missed, with a mean error in a change of 0.70 eV, against a bar of 0.35 and 1.42 for predicting no change", "least_change_taken_as_resolved": "0.95 eV"}}}, "known_limit": "Our DFT code often warns that a k-mesh, which is shifted off Γ, lacks the crystal's symmetry. For 107 bulk crystals with that warning, the HSE06 gaps were within 0.1 eV of VASP's. Its effect on the slabs is untested.", "warnings": ["Nothing tests how far the two crystals would react in time, or whether this interface could be grown. Other faces, endings or oxygen contents can give very different values."], "substrate": {"formula": "MgCN2", "space_group": "R-3m", "lattice_lengths_A": [3.243, 3.243, 14.116], "face": "(01-12)", "cells_in_the_ending": 1, "outer_planes_before_relaxing": "N, MgC at 0.5 Å, N at 0.9 Å, N at 2.6 Å", "on_the_relaxed_bare_face": "each element's outermost atom lies at a depth of 0.0 Å for N, 0.3 Å for C and 0.5 Å for Mg", "hse06_gap_eV": 5.03, "r2scan_rvv10_gap_without_spin_orbit_coupling_eV": 4.21, "spin_orbit_coupling_included": false, "bare_ionisation_energy_eV": 6.16, "bare_electron_affinity_eV": 1.13}, "film": {"formula": "MoS2", "space_group": "R3m", "lattice_lengths_A": [3.178, 3.178, 18.608], "face": "(0001)", "cells_in_the_ending": 1, "outer_planes_before_relaxing": "S, Mo at 1.6 Å", "on_the_relaxed_bare_face": "each element's outermost atom lies at a depth of 0.0 Å for S and 1.6 Å for Mo", "note": "The lattice lengths are the unstrained crystal's, and the bare levels the strained film's.", "hse06_gap_eV": 1.41, "r2scan_rvv10_gap_without_spin_orbit_coupling_eV": 1.02, "spin_orbit_coupling_included": true, "bare_ionisation_energy_eV": 5.58, "bare_electron_affinity_eV": 4.17}, "fit": "10 cells of MoS₂(0001) on 5 of MgCN₂(01-12), with [4-510] along [4-3-11], in 82.1 Å² and 260 atoms; the film is strained by −1.9% and −4.3% in the plane and +2.0% along its normal", "values": {"valence_offset_eV": 0.72, "conduction_offset_eV": -2.89, "work_of_separation_J_per_m2": 0.33, "shortest_distance_across_A": 3.05, "interface_dipole_eV": 0.15, "alignment": "straddling (type I), with the lower conduction edge in MoS₂ and the higher valence edge in MoS₂"}, "standard_errors": {}, "definitions": {"valence_offset_eV": "The film's valence edge less the substrate's.", "conduction_offset_eV": "The film's conduction edge less the substrate's.", "work_of_separation_J_per_m2": "The energy to part the interface into two relaxed slabs, with the film still strained.", "shortest_distance_across_A": "The shortest distance between an atom of the substrate and one of the film.", "interface_dipole_eV": "How far joining raises the film's levels against the substrate's, from where a common vacuum level puts them."}, "search": ["the learned potential PET-MAD, with D3's dispersion, relaxed 32 placings, and has a work of separation of 0.34 J/m² for this one", "MgCN₂ ends, before relaxing and in one cell of its face, in N, MgC at 0.5 Å, N at 0.9 Å, N at 2.6 Å", "MoS₂ ends, before relaxing and in one cell of its face, in S, Mo at 1.6 Å"], "other_endings": [], "bonding": "shortest distance across 3.05 Å (S–N, the film's atom first); contacts within 1.17 times their covalent radii and 0.7 Å of both atoms' shortest: none", "structure": {"cell_A": [[-6.486, 5.064, 0.0], [-3.243, -10.128, 0.0], [0.0, 0.0, 56.0]], "symbols": "N Mg C N N Mg C N N Mg C N N Mg C N N Mg C N N Mg C N N Mg C N N Mg C N N Mg C N N Mg C N N Mg C N N Mg C N N Mg C N N Mg C N N Mg C N N Mg C N N Mg C N N Mg C N N Mg C N N Mg C N N Mg C N N Mg C N N Mg C N N Mg C N N Mg C N N Mg C N N Mg C N N Mg C N N Mg C N N Mg C N N Mg C N N Mg C N N Mg C N N Mg C N N Mg C N S Mo S S Mo S S Mo S S Mo S S Mo S S Mo S S Mo S S Mo S S Mo S S Mo S S Mo S S Mo S S Mo S S Mo S S Mo S S Mo S S Mo S S Mo S S Mo S S Mo S S Mo S S Mo S S Mo S S Mo S S Mo S S Mo S S Mo S S Mo S S Mo S S Mo S S Mo S S Mo S S Mo S S Mo S S Mo S S Mo S S Mo S S Mo S S Mo S S Mo S", "substrate_atoms": 140, "positions_from_the_learned_potential_A": [[-4.87, -2.59, 7.42], [-3.24, -1.28, 7.86], [-4.86, -3.75, 7.75], [-4.86, -4.93, 8.11], [-3.24, -1.51, 9.99], [-4.87, -0.12, 10.35], [-6.49, -2.65, 10.4], [-6.49, -3.8, 10.82], [-4.86, -0.48, 12.54], [-6.49, -4.15, 12.99], [-4.86, -1.62, 12.99], [-4.86, -2.76, 13.44], [-3.24, -4.51, 15.15], [-4.86, -3.11, 15.6], [-3.24, -0.58, 15.6], [-6.49, -1.72, 16.05], [-4.86, -3.47, 17.76], [-6.49, -2.08, 18.21], [-4.86, -4.61, 18.21], [-4.86, -0.68, 18.66], [-3.24, -2.43, 20.38], [-4.86, -1.04, 20.83], [-6.49, -3.57, 20.8], [-6.49, -4.72, 21.21], [-4.86, -1.29, 23.05], [-6.49, -4.95, 23.35], [-4.87, -2.47, 23.41], [-4.88, -3.63, 23.74], [-4.87, 2.48, 7.42], [-6.49, -6.35, 7.86], [-4.86, 1.31, 7.75], [-4.86, 0.13, 8.11], [-6.49, -6.57, 9.99], [-8.11, -5.18, 10.35], [-6.49, 2.41, 10.4], [-6.49, 1.26, 10.82], [-8.11, -5.55, 12.54], [-6.49, 0.91, 12.99], [-4.86, 3.44, 12.99], [-4.86, 2.3, 13.44], [-3.24, 0.56, 15.15], [-4.86, 1.95, 15.6], [-6.49, -5.65, 15.6], [-6.49, 3.34, 16.05], [-4.86, 1.59, 17.76], [-6.49, 2.99, 18.21], [-4.86, 0.46, 18.21], [-8.11, -5.75, 18.66], [-6.49, -7.48, 20.39], [-8.11, -6.1, 20.84], [-6.49, 1.49, 20.79], [-6.49, 0.34, 21.19], [-4.86, 3.77, 23.08], [-6.49, 0.1, 23.33], [-4.85, 2.58, 23.4], [-4.84, 1.41, 23.68], [-1.62, -2.59, 7.42], [-6.49, 3.78, 7.86], [-1.62, -3.75, 7.75], [-1.62, -4.93, 8.11], [-6.49, 3.56, 9.99], [-1.62, -0.12, 10.35], [-3.24, -2.65, 10.4], [-3.24, -3.8, 10.82], [-1.62, -0.48, 12.54], [-3.24, -4.15, 12.99], [-1.62, -1.62, 12.99], [-1.62, -2.76, 13.44], [-6.49, 0.56, 15.15], [-1.62, -3.11, 15.6], [-6.49, 4.48, 15.6], [-3.24, -1.72, 16.05], [-1.62, -3.47, 17.76], [-3.24, -2.08, 18.21], [-1.62, -4.61, 18.21], [-1.62, -0.68, 18.66], [-6.48, 2.64, 20.39], [-1.62, -1.04, 20.83], [-3.24, -3.58, 20.8], [-3.24, -4.72, 21.21], [-1.62, -1.3, 23.09], [-3.25, -4.95, 23.35], [-1.62, -2.49, 23.43], [-1.62, -3.66, 23.74], [-4.87, -7.65, 7.42], [-3.24, -6.35, 7.86], [-4.86, -8.81, 7.75], [-1.62, 0.13, 8.11], [-3.24, -6.57, 9.99], [-4.87, -5.18, 10.35], [-3.24, 2.41, 10.4], [-3.24, 1.26, 10.82], [-4.86, -5.55, 12.54], [-3.24, 0.91, 12.99], [-4.86, -6.69, 12.99], [-4.86, -7.82, 13.44], [-3.24, -9.57, 15.15], [-4.86, -8.18, 15.6], [-3.24, -5.65, 15.6], [-6.49, -6.79, 16.05], [-4.86, -8.53, 17.76], [-6.49, -7.14, 18.21], [-1.62, 0.46, 18.21], [-4.86, -5.75, 18.66], [-3.25, -7.49, 20.39], [-4.87, -6.1, 20.84], [-3.24, 1.49, 20.79], [-3.23, 0.34, 21.18], [-4.87, -6.34, 23.09], [-3.23, 0.11, 23.32], [-4.86, -7.54, 23.42], [-4.85, -8.71, 23.71], [-8.11, -2.59, 7.42], [-6.49, -1.28, 7.86], [-8.11, -3.75, 7.75], [-8.11, -4.93, 8.11], [-6.49, -1.51, 9.99], [-8.11, -0.12, 10.35], [-3.24, -7.72, 10.4], [-3.24, -8.87, 10.82], [-8.11, -0.48, 12.54], [-3.24, -9.22, 12.99], [-8.11, -1.62, 12.99], [-8.11, -2.76, 13.44], [-6.49, -4.51, 15.15], [-8.11, -3.11, 15.6], [-6.49, -0.58, 15.6], [-3.24, -6.79, 16.05], [-8.11, -3.47, 17.76], [-3.24, -7.14, 18.21], [-8.11, -4.61, 18.21], [-8.11, -0.68, 18.66], [-6.49, -2.42, 20.38], [-8.11, -1.04, 20.84], [-3.24, -8.64, 20.8], [-3.24, -9.79, 21.21], [-8.11, -1.31, 23.09], [-3.23, -10.03, 23.35], [-8.12, -2.49, 23.45], [-8.12, -3.65, 23.78], [-5.22, 1.7, 48.58], [-4.68, 3.39, 46.99], [-5.21, 1.69, 45.41], [-4.06, 0.36, 42.38], [-3.53, 2.05, 40.79], [-4.06, 0.36, 39.2], [-3.52, 2.05, 36.05], [-5.26, 1.71, 34.46], [-3.52, 2.05, 32.88], [-5.29, 1.73, 29.86], [-4.76, 3.41, 28.25], [-5.3, 1.72, 26.7], [-1.65, -2.36, 48.58], [-1.11, -0.66, 46.99], [-1.65, -2.36, 45.41], [-6.98, 1.37, 42.38], [-6.45, 3.06, 40.79], [-6.98, 1.37, 39.2], [-6.44, 3.06, 36.05], [-1.69, -2.34, 34.46], [-6.44, 3.06, 32.88], [-1.72, -2.33, 29.86], [-1.19, -0.64, 28.26], [-1.72, -2.33, 26.69], [-9.11, -5.39, 48.58], [-8.57, -3.7, 46.99], [-9.1, -5.4, 45.41], [-4.71, 3.4, 42.38], [-7.42, -5.04, 40.79], [-4.71, 3.4, 39.2], [-7.42, -5.04, 36.05], [-9.15, -5.38, 34.46], [-7.41, -5.04, 32.88], [-9.17, -5.36, 29.83], [-8.64, -3.68, 28.23], [-9.2, -5.37, 26.66], [-6.84, -3.37, 48.58], [-6.3, -1.68, 46.99], [-6.83, -3.37, 45.41], [-5.69, -4.71, 42.38], [-5.15, -3.01, 40.79], [-5.68, -4.71, 39.2], [-5.15, -3.02, 36.05], [-6.88, -3.35, 34.46], [-5.14, -3.02, 32.88], [-6.91, -3.36, 29.83], [-6.37, -1.66, 28.27], [-6.89, -3.34, 26.67], [-4.57, -1.34, 48.58], [-4.03, 0.35, 46.99], [-4.56, -1.35, 45.41], [-3.42, -2.68, 42.38], [-2.88, -0.99, 40.79], [-3.41, -2.68, 39.2], [-2.88, -0.99, 36.05], [-4.61, -1.33, 34.46], [-2.87, -0.99, 32.88], [-4.64, -1.33, 29.86], [-4.11, 0.37, 28.28], [-4.63, -1.32, 26.68], [-2.3, 0.68, 48.58], [-5.0, -7.75, 46.99], [-2.29, 0.68, 45.41], [-1.15, -0.65, 42.38], [-3.85, -9.09, 40.79], [-1.14, -0.66, 39.2], [-3.85, -9.1, 36.05], [-2.34, 0.7, 34.46], [-3.85, -9.1, 32.88], [-2.37, 0.72, 29.84], [-5.08, -7.73, 28.24], [-2.39, 0.69, 26.68], [-3.27, -7.42, 48.58], [-2.73, -5.73, 46.99], [-3.27, -7.42, 45.41], [-8.6, -3.69, 42.38], [-8.07, -2.0, 40.79], [-8.6, -3.69, 39.2], [-8.06, -2.01, 36.05], [-3.31, -7.4, 34.46], [-8.06, -2.01, 32.88], [-3.34, -7.41, 29.83], [-2.8, -5.72, 28.26], [-3.34, -7.39, 26.65], [-7.49, -0.33, 48.58], [-6.95, 1.36, 46.99], [-7.48, -0.33, 45.41], [-6.33, -1.67, 42.38], [-5.8, 0.03, 40.79], [-6.33, -1.67, 39.2], [-5.79, 0.02, 36.05], [-7.53, -0.31, 34.46], [-5.79, 0.02, 32.88], [-7.56, -0.32, 29.86], [-7.03, 1.38, 28.28], [-7.54, -0.31, 26.68], [-6.19, -6.41, 48.58], [-5.65, -4.71, 46.99], [-6.19, -6.41, 45.41], [-5.04, -7.74, 42.38], [-4.5, -6.05, 40.79], [-5.04, -7.74, 39.2], [-4.5, -6.06, 36.05], [-6.23, -6.39, 34.46], [-4.49, -6.06, 32.88], [-6.26, -6.39, 29.83], [-5.72, -4.7, 28.25], [-6.27, -6.38, 26.65], [-3.92, -4.38, 48.58], [-3.38, -2.69, 46.99], [-3.92, -4.38, 45.41], [-2.77, -5.72, 42.38], [-2.23, -4.03, 40.79], [-2.77, -5.72, 39.2], [-2.23, -4.03, 36.05], [-3.96, -4.36, 34.46], [-2.22, -4.03, 32.88], [-3.99, -4.37, 29.84], [-3.45, -2.67, 28.27], [-3.97, -4.36, 26.68]], "relaxed_positions_A": [[-4.87, -2.59, 7.42], [-3.24, -1.28, 7.86], [-4.86, -3.75, 7.75], [-4.86, -4.93, 8.11], [-3.24, -1.51, 9.99], [-4.87, -0.12, 10.35], [-6.49, -2.65, 10.4], [-6.49, -3.8, 10.82], [-4.86, -0.48, 12.54], [-6.49, -4.15, 12.99], [-4.86, -1.62, 12.99], [-4.86, -2.76, 13.44], [-3.24, -4.51, 15.15], [-4.86, -3.11, 15.6], [-3.24, -0.58, 15.6], [-6.49, -1.72, 16.05], [-4.86, -3.47, 17.76], [-6.49, -2.08, 18.21], [-4.86, -4.61, 18.21], [-4.86, -0.68, 18.66], [-3.24, -2.42, 20.39], [-4.86, -1.04, 20.83], [-6.49, -3.57, 20.8], [-6.49, -4.72, 21.21], [-4.86, -1.28, 23.07], [-6.49, -4.94, 23.33], [-4.87, -2.46, 23.42], [-4.88, -3.63, 23.76], [-4.87, 2.48, 7.42], [-6.49, -6.35, 7.86], [-4.86, 1.31, 7.75], [-4.86, 0.13, 8.11], [-6.49, -6.57, 9.99], [-8.11, -5.18, 10.35], [-6.49, 2.41, 10.4], [-6.49, 1.26, 10.82], [-8.11, -5.55, 12.54], [-6.49, 0.91, 12.99], [-4.86, 3.44, 12.99], [-4.86, 2.3, 13.44], [-3.24, 0.56, 15.15], [-4.86, 1.95, 15.6], [-6.49, -5.65, 15.6], [-6.49, 3.34, 16.05], [-4.86, 1.59, 17.76], [-6.49, 2.99, 18.21], [-4.86, 0.46, 18.21], [-8.11, -5.75, 18.66], [-6.49, -7.48, 20.39], [-8.11, -6.1, 20.83], [-6.49, 1.5, 20.79], [-6.49, 0.34, 21.19], [-4.86, 3.79, 23.09], [-6.49, 0.12, 23.32], [-4.85, 2.59, 23.41], [-4.85, 1.42, 23.7], [-1.62, -2.59, 7.42], [-6.49, 3.78, 7.86], [-1.62, -3.75, 7.75], [-1.62, -4.93, 8.11], [-6.49, 3.56, 9.99], [-1.62, -0.12, 10.35], [-3.24, -2.65, 10.4], [-3.24, -3.8, 10.82], [-1.62, -0.48, 12.54], [-3.24, -4.15, 12.99], [-1.62, -1.62, 12.99], [-1.62, -2.76, 13.44], [-6.49, 0.56, 15.15], [-1.62, -3.11, 15.6], [-6.49, 4.48, 15.6], [-3.24, -1.72, 16.05], [-1.62, -3.47, 17.76], [-3.24, -2.08, 18.21], [-1.62, -4.61, 18.21], [-1.62, -0.68, 18.66], [-6.48, 2.65, 20.39], [-1.62, -1.04, 20.83], [-3.24, -3.57, 20.8], [-3.24, -4.72, 21.21], [-1.62, -1.29, 23.11], [-3.25, -4.94, 23.34], [-1.62, -2.48, 23.44], [-1.62, -3.65, 23.76], [-4.87, -7.65, 7.42], [-3.24, -6.35, 7.86], [-4.86, -8.81, 7.75], [-1.62, 0.13, 8.11], [-3.24, -6.57, 9.99], [-4.87, -5.18, 10.35], [-3.24, 2.41, 10.4], [-3.24, 1.26, 10.82], [-4.86, -5.55, 12.54], [-3.24, 0.91, 12.99], [-4.86, -6.69, 12.99], [-4.86, -7.82, 13.44], [-3.24, -9.57, 15.15], [-4.86, -8.18, 15.6], [-3.24, -5.65, 15.6], [-6.49, -6.79, 16.05], [-4.86, -8.53, 17.76], [-6.49, -7.14, 18.21], [-1.62, 0.46, 18.21], [-4.86, -5.75, 18.66], [-3.25, -7.48, 20.39], [-4.86, -6.1, 20.84], [-3.24, 1.5, 20.79], [-3.23, 0.34, 21.19], [-4.86, -6.33, 23.1], [-3.23, 0.12, 23.31], [-4.86, -7.52, 23.43], [-4.85, -8.7, 23.74], [-8.11, -2.59, 7.42], [-6.49, -1.28, 7.86], [-8.11, -3.75, 7.75], [-8.11, -4.93, 8.11], [-6.49, -1.51, 9.99], [-8.11, -0.12, 10.35], [-3.24, -7.72, 10.4], [-3.24, -8.87, 10.82], [-8.11, -0.48, 12.54], [-3.24, -9.22, 12.99], [-8.11, -1.62, 12.99], [-8.11, -2.76, 13.44], [-6.49, -4.51, 15.15], [-8.11, -3.11, 15.6], [-6.49, -0.58, 15.6], [-3.24, -6.79, 16.05], [-8.11, -3.47, 17.76], [-3.24, -7.14, 18.21], [-8.11, -4.61, 18.21], [-8.11, -0.68, 18.66], [-6.49, -2.42, 20.39], [-8.11, -1.04, 20.83], [-3.24, -8.63, 20.8], [-3.24, -9.78, 21.21], [-8.11, -1.28, 23.09], [-3.24, -10.01, 23.34], [-8.12, -2.47, 23.44], [-8.12, -3.64, 23.76], [-5.24, 1.69, 48.7], [-4.7, 3.39, 47.11], [-5.24, 1.69, 45.53], [-4.09, 0.36, 42.49], [-3.55, 2.05, 40.91], [-4.08, 0.36, 39.32], [-3.55, 2.05, 36.17], [-5.28, 1.71, 34.58], [-3.54, 2.05, 33.0], [-5.29, 1.73, 29.86], [-4.75, 3.41, 28.26], [-5.3, 1.71, 26.7], [-1.67, -2.36, 48.7], [-1.14, -0.66, 47.11], [-1.67, -2.36, 45.53], [-7.01, 1.37, 42.49], [-6.47, 3.06, 40.91], [-7.0, 1.37, 39.32], [-6.47, 3.06, 36.17], [-1.72, -2.34, 34.58], [-6.46, 3.06, 33.0], [-1.72, -2.33, 29.86], [-1.19, -0.64, 28.27], [-1.72, -2.33, 26.69], [-9.13, -5.4, 48.7], [-8.59, -3.7, 47.11], [-9.13, -5.4, 45.53], [-4.74, 3.4, 42.49], [-7.44, -5.04, 40.91], [-4.73, 3.4, 39.32], [-7.44, -5.04, 36.17], [-9.17, -5.38, 34.58], [-7.44, -5.04, 33.0], [-9.17, -5.37, 29.85], [-8.64, -3.68, 28.25], [-9.19, -5.38, 26.66], [-6.86, -3.37, 48.7], [-6.32, -1.68, 47.11], [-6.86, -3.37, 45.53], [-5.71, -4.71, 42.49], [-5.17, -3.01, 40.91], [-5.71, -4.71, 39.32], [-5.17, -3.02, 36.17], [-6.9, -3.35, 34.58], [-5.17, -3.02, 33.0], [-6.91, -3.36, 29.85], [-6.37, -1.66, 28.27], [-6.9, -3.34, 26.68], [-4.59, -1.34, 48.7], [-4.05, 0.35, 47.11], [-4.59, -1.35, 45.53], [-3.44, -2.68, 42.49], [-2.9, -0.99, 40.91], [-3.44, -2.68, 39.32], [-2.9, -0.99, 36.17], [-4.63, -1.33, 34.58], [-2.9, -0.99, 33.0], [-4.64, -1.33, 29.86], [-4.11, 0.37, 28.28], [-4.63, -1.32, 26.68], [-2.32, 0.68, 48.7], [-5.03, -7.75, 47.11], [-2.32, 0.68, 45.53], [-1.17, -0.66, 42.49], [-3.88, -9.09, 40.91], [-1.17, -0.66, 39.32], [-3.87, -9.1, 36.17], [-2.36, 0.7, 34.58], [-3.87, -9.1, 33.0], [-2.37, 0.72, 29.85], [-5.08, -7.74, 28.25], [-2.39, 0.69, 26.68], [-3.29, -7.42, 48.7], [-2.76, -5.73, 47.11], [-3.29, -7.42, 45.53], [-8.63, -3.69, 42.49], [-8.09, -2.0, 40.91], [-8.62, -3.69, 39.32], [-8.09, -2.01, 36.17], [-3.34, -7.4, 34.58], [-8.08, -2.01, 33.0], [-3.34, -7.41, 29.84], [-2.8, -5.71, 28.27], [-3.34, -7.4, 26.66], [-7.51, -0.33, 48.7], [-6.97, 1.36, 47.11], [-7.5, -0.33, 45.53], [-6.36, -1.67, 42.49], [-5.82, 0.02, 40.91], [-6.35, -1.67, 39.32], [-5.82, 0.02, 36.17], [-7.55, -0.31, 34.58], [-5.81, 0.02, 33.0], [-7.56, -0.32, 29.86], [-7.03, 1.39, 28.28], [-7.54, -0.31, 26.68], [-6.21, -6.41, 48.7], [-5.68, -4.72, 47.11], [-6.21, -6.41, 45.53], [-5.06, -7.74, 42.49], [-4.53, -6.05, 40.91], [-5.06, -7.75, 39.32], [-4.52, -6.06, 36.17], [-6.26, -6.39, 34.58], [-4.52, -6.06, 33.0], [-6.25, -6.39, 29.84], [-5.72, -4.69, 28.25], [-6.26, -6.38, 26.65], [-3.94, -4.38, 48.7], [-3.41, -2.69, 47.11], [-3.94, -4.38, 45.53], [-2.79, -5.72, 42.49], [-2.26, -4.03, 40.91], [-2.79, -5.72, 39.32], [-2.25, -4.03, 36.17], [-3.98, -4.36, 34.58], [-2.25, -4.03, 33.0], [-3.99, -4.37, 29.85], [-3.45, -2.67, 28.27], [-3.97, -4.37, 26.68]], "largest_force_eV_per_A": 0.057}, "run_times": ["structure search with the learned potential PET-MAD and D3 (260 atoms): 794 s on 16 vCPUs (AMD EPYC).", "r²SCAN+rVV10 potentials and edges of a bulk crystal in our DFT code, 2 runs (3 to 4 atoms): 4 to 9 s each on 16 vCPUs (AMD EPYC).", "HSE06 band edges of a bulk crystal in our DFT code, 2 runs (3 to 4 atoms): 6 to 17 s each on 16 vCPUs (AMD EPYC).", "r²SCAN+rVV10 relaxation of a slab in our DFT code, 3 runs (120 to 260 atoms): 63 to 390 s each on 16 vCPUs (Intel Xeon).", "r²SCAN+rVV10 single point of a slab in our DFT code, 3 runs (120 to 260 atoms): 164 to 359 s each on 16 vCPUs (Intel Xeon)."]}